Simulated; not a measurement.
{"series": "Thermal ALD from Ni(iPr-amd)2 and Al(N(CH3)2)3 and then H2", "what_changes": "the film or its face", "about": "These values are gathered from the members' own records, and the series may have further members that aren't given here. A pair of members is compared in the methods that have both. The methods disagree on it if two put it in opposite orders, each by more than any stated margin, and it's otherwise too close to tell if one is within that margin. Signs are counted likewise. A percentage is null where the mean size is within the margin. Agreement between methods doesn't show that they're right.", "quantities": [{"quantity": "the lowest temperature at which one dose of the precursor by itself leaves a C atom a nm² in broken ligands, in K", "methods_and_checks": ["Our own mean-field simulations of thermal ALD on one face of the film, every 25 °C from 50 to 650 °C, with rate constants from plane-wave DFT: rev-vdW-DF2's structures and vibrations, and each functional's single points. Doses are 10 Pa of the precursor for 2 s and 100 Pa of each co-reactant for 10 s. optB88-vdW is close kin to rev-vdW-DF2, and RPBE has no dispersion, which can give a molecule a false barrier to landing. The model has only the film's own surface and buries free carbon only where a quantity says so, so it can miss the decomposition that ends a real window. It assumes that by-products never return, so that an uphill cycle can run, that a dose of Si or B limits itself, and that just one layer of a compound film can react in a cycle, and mixes freely. It also assumes that H and a co-reactant's own species don't crowd the precursor's, though in DFT's layers they do. Many windows rest on that, so a note gives rev-vdW-DF2's value with shared crowding where it differs. Each cycle has its own list of steps, whose choice can change a carbon-bearing precursor's growth hundreds of times, and decide whether there is any. A full layer can jam, since a step's products need their whole size in it, which can give a false lack of growth. Growth can be very sensitive to those sizes: making one residue 7% smaller cut one cycle's a hundredfold, and giving fragments that differ only in H their own sizes, in place of one, moved some onsets by over 200 K, in several functionals alike. Growth counts as the film's where it's near its composition, the precursor doesn't go on depositing with its residues, and no one foreign solid stays favoured, with over one atom a nm² of its foreign elements on the face, through all the doses (in unlimited growth, the precursor's) of the last cycle, or of most of the last ones where they swing. One usually is after some dose, so a real film may be impure. Growth doesn't count as self-limited where a longer dose of the precursor, or of a co-reactant with Al or Zn, was found to raise the deposit steeply, to several layers. All four functionals put every checked deposition from a halide, a carbonyl or RuO4 too far uphill, by about half of its enthalpy's mean size, so a lack of growth, or etching, may be false even where they agree. This model missed our pass mark against published processes (70% of each outcome right, and temperatures within 50 K, better than guessing their median and 75% in order). So did an earlier version, whose cases guided its changes. It ran at its own doses, on flat faces, and is fitted to no case, but wasn't built blind to any. Growth counted, self-limited or not, at any temperature that the paper tried, unless one foreign solid stayed favoured. The figures are rev-vdW-DF2's. Its new cases are too few for a pass. Of 6 processes that grew the metal, it grew it in 3, but all of those are just old cases with one more dose. In 6 that grew an oxide or a nitride, it grew no metal, but nothing else either. For 7 precursors, its temperatures of decomposition were a mean 219 K from the published ones (42% of the absolute temperature; +162 K with its sign), or 120 K (23%; +40 K) if their carbon can become graphite, against 85 K for guessing their median. Many of the published ones are only upper bounds, and one is disputed. On the old cases, which are no test of the changes, it grew the metal in 19 of the 24 that did (RPBE in 4, and rev-vdW-DF2 in 2 if every adsorbate crowds every other), and wrongly in 3 of the 11 that didn't. It was off by 78 K (16%; +58 K) in 18 lowest reported temperatures of growth, against 47 K for guessing, and by 267 K (50%; +255 K) in 8 of decomposition, or 126 K (24%; +37 K) with graphite, against 86 K. Temperatures outside 50 to 650 °C count as those ends, and without graphite 9 of the 15 precursors didn't decompose below 650 °C. Most of the processes that grew the metal burn the ligands of Ru, Rh or Ir, and none confirms the model's growth from a chloride, or of a silicide or an aluminide. The model also missed our pass mark on published processes for Co, Cu, Ni, Pt, W and four nitrides, with no silicide or aluminide among them. They were listed beforehand, but the model was then changed after runs on closely related cycles, and a few weren't calculated. In rev-vdW-DF2 it grew the metal in 13 of 15 that did (7 if every adsorbate crowds every other, and 4 in RPBE), though two of those were only a Cu precursor's own decomposition. The count stayed at 13 until more of nitrogen's steps were added, which made it 14, but that came after these results had been seen, so the gain is no test. It grew the metal in just 2 of 12 more that had been set aside as poorer tests. It grew a conducting nitride in 2 of 10 that did, and only from 450 °C. Of 28 that gave an oxide, another nitride or nothing, it wrongly grew the conductor in 11 (4 with that crowding), and nothing in 14. With O₂ or O₃ as the only co-reactant, all 12 processes of Co, Cu, Ni and W really gave oxides, but it gave the metal in 7. It was off by a mean 122 K (23% of the absolute temperature; +89 K with its sign) in 11 lowest reported temperatures of growth, most of all on the nitrides, against 79 K for guessing their median. In 11 temperatures of decomposition, many only bounds and none on Cu or Ni, it was off by 264 K (51%; +264 K), or 135 K (26%; +84 K) with graphite, against 66 K. Those figures count as 650 °C the 2 that didn't grow below that, and the 7 that didn't decompose (1 with graphite)."], "members": [{"member": "NiAl(100)", "note": "None up to 923 K in RPBE. Perhaps lower in rev-vdW-DF2, r²SCAN+rVV10 and optB88-vdW. The precursor's carbon has no sink in the model's main runs, so any that stays shuts the face, and limits the growth by assumption. A lack of deposition by the precursor alone, or a window's upper end, is therefore no sign that it's stable. In the other limit, if its carbon can also become graphite with no barrier, which may be too easy, the precursor alone still stops up to 650 °C in rev-vdW-DF2. Other residues, or fragments that don't reach bare C, can still shut the face, so that is no sign of stability either.", "rev-vdW-DF2": 323.0, "r²SCAN+rVV10": 323.0, "optB88-vdW": 323.0}, {"member": "NiAl(110)", "note": "None up to 923 K in RPBE. Perhaps lower in rev-vdW-DF2, r²SCAN+rVV10 and optB88-vdW. As the precursor lands, a ligand already lets go of much of its hold on the metal, so its binding includes that, and its first barriers aren't those of the whole molecule. Whether a search finds such a form is partly chance, and can make similar precursors' binding differ by over 2 eV. The precursor's carbon has no sink in the model's main runs, so any that stays shuts the face, and limits the growth by assumption. A lack of deposition by the precursor alone, or a window's upper end, is therefore no sign that it's stable. In the other limit, if its carbon can also become graphite with no barrier, which may be too easy, the precursor alone first goes on depositing at 450 °C in rev-vdW-DF2. Only bare C atoms and chains become graphite, so any other fragments can jam the face, and delay that by over 100 K.", "rev-vdW-DF2": 323.0, "r²SCAN+rVV10": 323.0, "optB88-vdW": 323.0}, {"member": "Ni₂Al₃(10-11)", "note": "Perhaps lower in optB88-vdW and RPBE. With shared crowding, 323 K. At 575 to 625 °C in rev-vdW-DF2; 575 to 625 °C in optB88-vdW the deposit rises in step with the precursor's dose, though the precursor alone deposits almost nothing. That run has only the shared steps, and may crowd the precursor's own O, N or Si differently, so either result may be false. As the precursor lands, a ligand already lets go of much of its hold on the metal, so its binding includes that, and its first barriers aren't those of the whole molecule. Whether a search finds such a form is partly chance, and can make similar precursors' binding differ by over 2 eV. The precursor's carbon has no sink in the model's main runs, so any that stays shuts the face, and limits the growth by assumption. A lack of deposition by the precursor alone, or a window's upper end, is therefore no sign that it's stable. In the other limit, if its carbon can also become graphite with no barrier, which may be too easy, the precursor alone still stops up to 650 °C in rev-vdW-DF2. Other residues, or fragments that don't reach bare C, can still shut the face, so that is no sign of stability either. Near or below the simulated amounts of N*, DFT's layers rebuild the face or react, so their saturation is unsure, and a real face may go on reacting.", "rev-vdW-DF2": 348.0, "r²SCAN+rVV10": 398.0, "optB88-vdW": 323.0, "RPBE": 323.0}], "agreement": {"margin": 25.0, "all methods but RPBE": {"on_each_member's_sign": {"agree": 3, "disagree": 0}, "on_each_pair's_order": {"agree": 0, "disagree": 0, "too_close_to_tell": 3}}, "all methods": {"on_each_member's_sign": {"agree": 3, "disagree": 0}, "on_each_pair's_order": {"agree": 0, "disagree": 0, "too_close_to_tell": 3}}, "r²SCAN+rVV10 against rev-vdW-DF2": {"on_each_member's_sign": {"agree": 3, "disagree": 0}, "on_each_pair's_order": {"agree": 0, "disagree": 0, "too_close_to_tell": 3}, "mean_difference": 16.7, "mean_absolute_difference_as_percent_of_the_mean_size": 5.0, "mean_absolute_difference_in_changes_between_members_as_percent_of_their_mean_size": null}, "optB88-vdW against rev-vdW-DF2": {"on_each_member's_sign": {"agree": 3, "disagree": 0}, "on_each_pair's_order": {"agree": 0, "disagree": 0, "too_close_to_tell": 3}, "mean_difference": -8.33, "mean_absolute_difference_as_percent_of_the_mean_size": 2.5, "mean_absolute_difference_in_changes_between_members_as_percent_of_their_mean_size": null}}}, {"quantity": "the width of the film's window of self-limited growth up to 400 °C, in K (25 for each temperature in it)", "methods_and_checks": ["Our own mean-field simulations of thermal ALD on one face of the film, every 25 °C from 50 to 650 °C, with rate constants from plane-wave DFT: rev-vdW-DF2's structures and vibrations, and each functional's single points. Doses are 10 Pa of the precursor for 2 s and 100 Pa of each co-reactant for 10 s. optB88-vdW is close kin to rev-vdW-DF2, and RPBE has no dispersion, which can give a molecule a false barrier to landing. The model has only the film's own surface and buries free carbon only where a quantity says so, so it can miss the decomposition that ends a real window. It assumes that by-products never return, so that an uphill cycle can run, that a dose of Si or B limits itself, and that just one layer of a compound film can react in a cycle, and mixes freely. It also assumes that H and a co-reactant's own species don't crowd the precursor's, though in DFT's layers they do. Many windows rest on that, so a note gives rev-vdW-DF2's value with shared crowding where it differs. Each cycle has its own list of steps, whose choice can change a carbon-bearing precursor's growth hundreds of times, and decide whether there is any. A full layer can jam, since a step's products need their whole size in it, which can give a false lack of growth. Growth can be very sensitive to those sizes: making one residue 7% smaller cut one cycle's a hundredfold, and giving fragments that differ only in H their own sizes, in place of one, moved some onsets by over 200 K, in several functionals alike. Growth counts as the film's where it's near its composition, the precursor doesn't go on depositing with its residues, and no one foreign solid stays favoured, with over one atom a nm² of its foreign elements on the face, through all the doses (in unlimited growth, the precursor's) of the last cycle, or of most of the last ones where they swing. One usually is after some dose, so a real film may be impure. Growth doesn't count as self-limited where a longer dose of the precursor, or of a co-reactant with Al or Zn, was found to raise the deposit steeply, to several layers. All four functionals put every checked deposition from a halide, a carbonyl or RuO4 too far uphill, by about half of its enthalpy's mean size, so a lack of growth, or etching, may be false even where they agree. This model missed our pass mark against published processes (70% of each outcome right, and temperatures within 50 K, better than guessing their median and 75% in order). So did an earlier version, whose cases guided its changes. It ran at its own doses, on flat faces, and is fitted to no case, but wasn't built blind to any. Growth counted, self-limited or not, at any temperature that the paper tried, unless one foreign solid stayed favoured. The figures are rev-vdW-DF2's. Its new cases are too few for a pass. Of 6 processes that grew the metal, it grew it in 3, but all of those are just old cases with one more dose. In 6 that grew an oxide or a nitride, it grew no metal, but nothing else either. For 7 precursors, its temperatures of decomposition were a mean 219 K from the published ones (42% of the absolute temperature; +162 K with its sign), or 120 K (23%; +40 K) if their carbon can become graphite, against 85 K for guessing their median. Many of the published ones are only upper bounds, and one is disputed. On the old cases, which are no test of the changes, it grew the metal in 19 of the 24 that did (RPBE in 4, and rev-vdW-DF2 in 2 if every adsorbate crowds every other), and wrongly in 3 of the 11 that didn't. It was off by 78 K (16%; +58 K) in 18 lowest reported temperatures of growth, against 47 K for guessing, and by 267 K (50%; +255 K) in 8 of decomposition, or 126 K (24%; +37 K) with graphite, against 86 K. Temperatures outside 50 to 650 °C count as those ends, and without graphite 9 of the 15 precursors didn't decompose below 650 °C. Most of the processes that grew the metal burn the ligands of Ru, Rh or Ir, and none confirms the model's growth from a chloride, or of a silicide or an aluminide. The model also missed our pass mark on published processes for Co, Cu, Ni, Pt, W and four nitrides, with no silicide or aluminide among them. They were listed beforehand, but the model was then changed after runs on closely related cycles, and a few weren't calculated. In rev-vdW-DF2 it grew the metal in 13 of 15 that did (7 if every adsorbate crowds every other, and 4 in RPBE), though two of those were only a Cu precursor's own decomposition. The count stayed at 13 until more of nitrogen's steps were added, which made it 14, but that came after these results had been seen, so the gain is no test. It grew the metal in just 2 of 12 more that had been set aside as poorer tests. It grew a conducting nitride in 2 of 10 that did, and only from 450 °C. Of 28 that gave an oxide, another nitride or nothing, it wrongly grew the conductor in 11 (4 with that crowding), and nothing in 14. With O₂ or O₃ as the only co-reactant, all 12 processes of Co, Cu, Ni and W really gave oxides, but it gave the metal in 7. It was off by a mean 122 K (23% of the absolute temperature; +89 K with its sign) in 11 lowest reported temperatures of growth, most of all on the nitrides, against 79 K for guessing their median. In 11 temperatures of decomposition, many only bounds and none on Cu or Ni, it was off by 264 K (51%; +264 K), or 135 K (26%; +84 K) with graphite, against 66 K. Those figures count as 650 °C the 2 that didn't grow below that, and the 7 that didn't decompose (1 with graphite)."], "members": [{"member": "NiAl(100)", "note": "The precursor's carbon has no sink in the model's main runs, so any that stays shuts the face, and limits the growth by assumption. A lack of deposition by the precursor alone, or a window's upper end, is therefore no sign that it's stable. In the other limit, if its carbon can also become graphite with no barrier, which may be too easy, the precursor alone still stops up to 650 °C in rev-vdW-DF2. Other residues, or fragments that don't reach bare C, can still shut the face, so that is no sign of stability either.", "rev-vdW-DF2": 0.0, "r²SCAN+rVV10": 0.0, "optB88-vdW": 0.0, "RPBE": 0.0}, {"member": "NiAl(110)", "note": "As the precursor lands, a ligand already lets go of much of its hold on the metal, so its binding includes that, and its first barriers aren't those of the whole molecule. Whether a search finds such a form is partly chance, and can make similar precursors' binding differ by over 2 eV. The precursor's carbon has no sink in the model's main runs, so any that stays shuts the face, and limits the growth by assumption. A lack of deposition by the precursor alone, or a window's upper end, is therefore no sign that it's stable. In the other limit, if its carbon can also become graphite with no barrier, which may be too easy, the precursor alone first goes on depositing at 450 °C in rev-vdW-DF2. Only bare C atoms and chains become graphite, so any other fragments can jam the face, and delay that by over 100 K. At 300 to 350 °C in optB88-vdW the cycles don't settle, but swing, and their mean is given. Such swings need the model's uniform layer, and may not be real. In rev-vdW-DF2 at 300 to 400 °C a dose converts or removes nearly all of the main solid in the one layer within reach, so with a deeper reach it might go on.", "rev-vdW-DF2": 0.0, "r²SCAN+rVV10": 50.0, "optB88-vdW": 0.0, "RPBE": 0.0}, {"member": "Ni₂Al₃(10-11)", "note": "At 575 to 625 °C in rev-vdW-DF2; 575 to 625 °C in optB88-vdW the deposit rises in step with the precursor's dose, though the precursor alone deposits almost nothing. That run has only the shared steps, and may crowd the precursor's own O, N or Si differently, so either result may be false. As the precursor lands, a ligand already lets go of much of its hold on the metal, so its binding includes that, and its first barriers aren't those of the whole molecule. Whether a search finds such a form is partly chance, and can make similar precursors' binding differ by over 2 eV. The precursor's carbon has no sink in the model's main runs, so any that stays shuts the face, and limits the growth by assumption. A lack of deposition by the precursor alone, or a window's upper end, is therefore no sign that it's stable. In the other limit, if its carbon can also become graphite with no barrier, which may be too easy, the precursor alone still stops up to 650 °C in rev-vdW-DF2. Other residues, or fragments that don't reach bare C, can still shut the face, so that is no sign of stability either. At 325 °C in RPBE, where no growth is given, Ni starts to deposit within 200 more cycles, though perhaps not as the pure film. A functional was run so long at one temperature at most, so growth may start late at others too. Near or below the simulated amounts of N*, DFT's layers rebuild the face or react, so their saturation is unsure, and a real face may go on reacting.", "rev-vdW-DF2": 0.0, "r²SCAN+rVV10": 0.0, "optB88-vdW": 0.0, "RPBE": 0.0}], "agreement": {"margin": 25.0, "all methods but RPBE": {"on_each_member's_sign": {"agree": 0, "disagree": 0, "too_close_to_tell": 3}, "on_each_pair's_order": {"agree": 0, "disagree": 0, "too_close_to_tell": 3}}, "all methods": {"on_each_member's_sign": {"agree": 0, "disagree": 0, "too_close_to_tell": 3}, "on_each_pair's_order": {"agree": 0, "disagree": 0, "too_close_to_tell": 3}}, "r²SCAN+rVV10 against rev-vdW-DF2": {"on_each_member's_sign": {"agree": 0, "disagree": 0, "too_close_to_tell": 3}, "on_each_pair's_order": {"agree": 0, "disagree": 0, "too_close_to_tell": 3}, "mean_difference": 16.7, "mean_absolute_difference_as_percent_of_the_mean_size": null, "mean_absolute_difference_in_changes_between_members_as_percent_of_their_mean_size": null}, "optB88-vdW against rev-vdW-DF2": {"on_each_member's_sign": {"agree": 0, "disagree": 0, "too_close_to_tell": 3}, "on_each_pair's_order": {"agree": 0, "disagree": 0, "too_close_to_tell": 3}, "mean_difference": 0.0, "mean_absolute_difference_as_percent_of_the_mean_size": null, "mean_absolute_difference_in_changes_between_members_as_percent_of_their_mean_size": null}, "RPBE against rev-vdW-DF2": {"on_each_member's_sign": {"agree": 0, "disagree": 0, "too_close_to_tell": 3}, "on_each_pair's_order": {"agree": 0, "disagree": 0, "too_close_to_tell": 3}, "mean_difference": 0.0, "mean_absolute_difference_as_percent_of_the_mean_size": null, "mean_absolute_difference_in_changes_between_members_as_percent_of_their_mean_size": null}}}]}